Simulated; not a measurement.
{"material": "P6₃/mmc BaAgP(10-10) on Fm-3m BaO(100)", "family": "junctions of semiconductors and insulators", "design": {"substrate": "BaO", "film": "BaAgP", "fit": 1}, "method": "One abrupt interface between two stoichiometric slabs in vacuum, at 0 K, with the film strained to the substrate. Indices are on the axes of each space group's standard setting. Each crystal was relaxed beforehand in r²SCAN+rVV10 in VASP. The learned potential PET-MAD ranked its faces and endings, and with D3 chose the arrangement, and but for magnetic metals and some other magnets set the film's thinning and inner displacements and each slab's far face, which DFT holds as they are. r²SCAN+rVV10 in our DFT code (PAW, 480 eV, dipole correction) relaxed up to 6 Å on each side of the interface, and the same atoms of each slab alone, for up to three pairs of endings. The values are those of the pair with the highest work of separation less the cost of its two cuts, which is the potential's less what the bare slabs gain in DFT. Band edges are those of the unstrained bulk crystals in HSE06, plus any spin–orbit shift from r²SCAN in VASP, lined up by the atoms' potentials in each slab's middle, and followed to the interface along any field there.", "check_against_measurements": {"summary": "The valence offsets were compared with published measurements on 103 pairs, whatever face was measured, and the conduction offsets on 40, many of them derived from measured gaps. They were 0.91 and 0.93 eV off (root mean square). Half of the valence offsets were within 0.38 eV, but 19 missed by over 1 eV, and the worst by 3.9 eV. Sorted afterwards, those with a face that is said to be made neutral by a partly filled plane, or with a warning of a field, did no better than predicting no change, and those with a gap of over 6 eV were about 1.2 eV off. The work and the dipole are unchecked. About a fifth of the library was added after this comparison: most of its magnets, ordered alloys and semimetals, every crystal of over 24 atoms, and those with Pr, Nd or a noble gas.", "properties": {"valence offset": {"bar": "missed, with a mean error in a change of 0.92 eV, against a bar of 0.35 and 1.76 for predicting no change", "least_change_taken_as_resolved": "0.95 eV"}, "conduction offset": {"bar": "missed, with a mean error in a change of 0.70 eV, against a bar of 0.35 and 1.42 for predicting no change", "least_change_taken_as_resolved": "0.95 eV"}}}, "known_limit": "Our DFT code often warns that a k-mesh, which is shifted off Γ, lacks the crystal's symmetry. For 107 bulk crystals with that warning, the HSE06 gaps were within 0.1 eV of VASP's. Its effect on the slabs is untested.", "warnings": ["Nothing tests whether the two crystals would react, or whether this interface could be grown. Other faces, endings or oxygen contents can give very different values."], "substrate": {"formula": "BaO", "space_group": "Fm-3m", "lattice_lengths_A": [5.516, 5.516, 5.516], "face": "(100)", "cells_in_the_ending": 1, "outer_planes_before_relaxing": "BaO, BaO at 2.8 Å", "hse06_gap_eV": 3.23, "r2scan_rvv10_gap_without_spin_orbit_coupling_eV": 2.27, "spin_orbit_coupling_included": true, "bare_ionisation_energy_eV": 4.07, "bare_electron_affinity_eV": 0.84}, "film": {"formula": "BaAgP", "space_group": "P6_3/mmc", "lattice_lengths_A": [4.484, 4.484, 8.865], "face": "(10-10)", "cells_in_the_ending": 1, "outer_planes_before_relaxing": "Ag, P at 1.3 Å, Ba₂ at 2.6 Å", "note": "The lattice lengths are the unstrained crystal's, and the bare levels the strained film's.", "hse06_gap_eV": 0.73, "r2scan_rvv10_gap_without_spin_orbit_coupling_eV": 0.39, "spin_orbit_coupling_included": true, "bare_ionisation_energy_eV": 3.53, "bare_electron_affinity_eV": 2.8}, "fit": "2 cells of BaAgP(10-10) on 5 of BaO(100), with [1-210] along [01-3], in 76.1 Å² and 142 atoms; the film is strained by −1.6% and −2.7% in the plane and +1.4% along its normal", "values": {"valence_offset_eV": 2.07, "conduction_offset_eV": -0.42, "work_of_separation_J_per_m2": 0.61, "shortest_distance_across_A": 2.28, "interface_dipole_eV": 1.54, "alignment": "straddling (type I), with the lower conduction edge in BaAgP and the higher valence edge in BaAgP"}, "standard_errors": {}, "definitions": {"valence_offset_eV": "The film's valence edge less the substrate's.", "conduction_offset_eV": "The film's conduction edge less the substrate's.", "work_of_separation_J_per_m2": "The energy to part the interface into two relaxed slabs, with the film still strained.", "shortest_distance_across_A": "The shortest distance between an atom of the substrate and one of the film.", "interface_dipole_eV": "How far joining raises the film's levels against the substrate's, from where a common vacuum level puts them."}, "search": ["the learned potential PET-MAD, with D3's dispersion, relaxed 32 placings, and has a work of separation of 0.63 J/m² for this one", "BaO ends, before relaxing and in one cell of its face, in BaO, BaO at 2.8 Å", "BaAgP ends, before relaxing and in one cell of its face, in Ag, P at 1.3 Å, Ba₂ at 2.6 Å"], "other_endings": [], "bonding": "shortest distance across 2.28 Å (Ag–O, the film's atom first); contacts within 1.17 times their covalent radii and 0.7 Å of both atoms' shortest: Ag–O 2.6 per nm² at 2.28 Å, P–Ba 1.3 per nm² at 3.39 Å", "structure": {"cell_A": [[3.901, 7.801, 0.0], [-7.801, 3.901, 0.0], [0.0, 0.0, 57.6]], "symbols": "Ba O Ba O Ba O Ba O Ba O Ba O Ba O Ba O Ba O Ba O Ba O Ba O Ba O Ba O Ba O Ba O Ba O Ba O Ba O Ba O Ba O Ba O Ba O Ba O Ba O Ba O Ba O Ba O Ba O Ba O Ba O Ba O Ba O Ba O Ba O Ag P Ba Ba Ag P Ag P Ba Ba Ag P Ag P Ba Ba Ag P Ag P Ba Ba Ag P Ag P Ba Ba Ag P Ag P Ba Ba P Ag Ag P Ba Ba Ag P Ag P Ba Ba Ag P Ag P Ba Ba Ag P Ag P Ba Ba Ag P Ag P Ba Ba Ag P Ag P Ba Ba P Ag", "substrate_atoms": 70, "positions_from_the_learned_potential_A": [[-3.9, 7.8, 7.23], [-1.96, 5.84, 7.37], [-1.95, 5.85, 9.96], [-3.91, 7.81, 9.9], [-3.9, 7.8, 12.74], [-1.95, 5.85, 12.74], [-1.95, 5.85, 15.5], [-3.9, 7.8, 15.5], [-3.9, 7.8, 18.26], [-1.95, 5.85, 18.26], [-1.95, 5.84, 21.02], [-3.9, 7.81, 21.01], [-3.83, 3.82, 23.82], [-1.91, 5.77, 23.6], [-3.9, 11.7, 7.23], [-1.96, 9.74, 7.37], [-1.95, 9.76, 9.96], [-0.01, 0.0, 9.9], [-3.9, 11.7, 12.74], [-1.95, 9.75, 12.74], [-1.95, 9.75, 15.5], [-3.9, 11.7, 15.5], [-3.9, 11.7, 18.26], [-1.95, 9.75, 18.26], [-1.94, 9.76, 21.04], [-7.78, 3.92, 21.12], [-3.88, 7.81, 23.66], [-1.96, 9.72, 23.71], [-0.0, 3.9, 7.23], [-5.86, 5.84, 7.37], [-5.85, 5.85, 9.96], [-0.01, 3.9, 9.9], [-0.0, 3.9, 12.74], [-5.85, 5.85, 12.74], [-5.85, 5.85, 15.5], [-0.0, 3.9, 15.5], [-0.0, 3.9, 18.26], [-5.85, 5.85, 18.26], [-5.84, 5.84, 21.05], [0.03, 3.89, 21.12], [-0.07, 0.08, 23.81], [-5.81, 5.91, 23.7], [-0.0, 7.8, 7.23], [1.95, 5.84, 7.37], [1.95, 5.85, 9.96], [-0.01, 7.81, 9.9], [-0.0, 7.8, 12.74], [1.95, 5.85, 12.74], [1.95, 5.85, 15.5], [-0.0, 7.8, 15.5], [-0.0, 7.8, 18.26], [1.95, 5.85, 18.26], [1.95, 5.87, 21.01], [-0.02, 7.81, 21.12], [0.02, 3.97, 23.79], [1.93, 5.95, 23.61], [-3.9, 3.9, 7.23], [-1.96, 1.94, 7.37], [-1.95, 1.95, 9.96], [-3.91, 3.9, 9.9], [-3.9, 3.9, 12.74], [-1.95, 1.95, 12.74], [-1.95, 1.95, 15.5], [-3.9, 3.9, 15.5], [-3.9, 3.9, 18.26], [-1.95, 1.95, 18.26], [-1.94, 1.96, 21.03], [-3.92, 3.88, 21.11], [-0.01, 7.74, 23.8], [-1.95, 1.96, 23.65], [-1.91, 1.97, 50.37], [-0.94, 3.92, 49.33], [0.07, 0.97, 48.03], [-3.92, 2.96, 48.03], [1.0, 7.81, 46.74], [-2.9, 9.77, 46.76], [-5.82, 3.91, 45.39], [-1.92, 1.96, 45.44], [1.0, 2.94, 44.11], [-2.9, 4.89, 44.11], [-1.92, 1.96, 42.79], [-5.82, 3.91, 42.8], [-4.85, 5.86, 41.48], [-0.95, 3.91, 41.47], [0.03, 0.99, 40.17], [-3.87, 2.94, 40.17], [1.0, 7.81, 38.86], [-2.9, 9.76, 38.86], [-5.82, 3.91, 37.54], [-1.92, 1.96, 37.54], [1.0, 2.94, 36.23], [-2.9, 4.89, 36.23], [-1.92, 1.96, 34.92], [-5.82, 3.91, 34.93], [-4.85, 5.86, 33.61], [-0.95, 3.91, 33.6], [0.03, 0.99, 32.29], [-3.87, 2.94, 32.29], [1.04, 7.8, 30.99], [-2.91, 9.76, 30.98], [-5.81, 3.91, 29.7], [-1.93, 1.97, 29.63], [0.98, 2.94, 28.49], [-2.88, 4.91, 28.24], [-5.81, 3.91, 27.16], [-5.26, 5.99, 25.91], [0.04, 5.87, 50.37], [1.01, 7.82, 49.33], [2.02, 4.87, 48.03], [-1.96, 6.86, 48.03], [-0.95, 3.91, 46.74], [-4.85, 5.87, 46.76], [-3.87, 7.81, 45.39], [0.03, 5.86, 45.44], [2.95, 6.84, 44.11], [-0.95, 8.79, 44.11], [0.03, 5.86, 42.79], [-3.87, 7.81, 42.8], [-2.9, 9.76, 41.48], [1.0, 7.81, 41.47], [1.98, 4.89, 40.17], [-1.92, 6.84, 40.17], [-0.95, 3.91, 38.86], [-4.85, 5.86, 38.86], [-3.87, 7.81, 37.54], [0.03, 5.86, 37.54], [2.95, 6.84, 36.23], [-0.95, 8.79, 36.23], [0.03, 5.86, 34.92], [-3.87, 7.81, 34.93], [-2.9, 9.76, 33.61], [1.0, 7.81, 33.6], [1.98, 4.89, 32.29], [-1.92, 6.84, 32.29], [-0.98, 3.93, 31.0], [-4.83, 5.87, 30.98], [-3.87, 7.81, 29.65], [0.03, 5.87, 29.64], [2.94, 6.81, 28.26], [-0.92, 8.78, 28.47], [-3.88, 7.81, 27.06], [-2.52, 9.64, 25.91]], "relaxed_positions_A": [[-3.9, 7.8, 7.23], [-1.96, 5.84, 7.37], [-1.95, 5.85, 9.96], [-3.91, 7.81, 9.9], [-3.9, 7.8, 12.74], [-1.95, 5.85, 12.74], [-1.95, 5.85, 15.5], [-3.9, 7.8, 15.5], [-3.9, 7.8, 18.26], [-1.95, 5.85, 18.26], [-1.95, 5.83, 21.01], [-3.9, 7.8, 21.0], [-3.84, 3.83, 23.83], [-1.91, 5.77, 23.58], [-3.9, 11.7, 7.23], [-1.96, 9.74, 7.37], [-1.95, 9.76, 9.96], [-0.01, 0.0, 9.9], [-3.9, 11.7, 12.74], [-1.95, 9.75, 12.74], [-1.95, 9.75, 15.5], [-3.9, 11.7, 15.5], [-3.9, 11.7, 18.26], [-1.95, 9.75, 18.26], [-1.95, 9.77, 21.03], [-7.78, 3.92, 21.11], [-3.89, 7.81, 23.67], [-1.97, 9.72, 23.68], [-0.0, 3.9, 7.23], [-5.86, 5.84, 7.37], [-5.85, 5.85, 9.96], [-0.01, 3.9, 9.9], [0.0, 3.9, 12.74], [-5.85, 5.85, 12.74], [-5.85, 5.85, 15.5], [0.0, 3.9, 15.5], [0.0, 3.9, 18.26], [-5.85, 5.85, 18.26], [-5.84, 5.84, 21.03], [0.03, 3.89, 21.14], [-0.05, 0.08, 23.83], [-5.81, 5.9, 23.69], [-0.0, 7.8, 7.23], [1.95, 5.84, 7.37], [1.95, 5.85, 9.96], [-0.01, 7.81, 9.9], [0.0, 7.8, 12.74], [1.95, 5.85, 12.74], [1.95, 5.85, 15.5], [0.0, 7.8, 15.5], [0.0, 7.8, 18.26], [1.95, 5.85, 18.26], [1.96, 5.87, 21.01], [-0.02, 7.82, 21.14], [0.03, 3.96, 23.78], [1.92, 5.94, 23.58], [-3.9, 3.9, 7.23], [-1.96, 1.94, 7.37], [-1.95, 1.95, 9.96], [-3.91, 3.9, 9.9], [-3.9, 3.9, 12.74], [-1.95, 1.95, 12.74], [-1.95, 1.95, 15.5], [-3.9, 3.9, 15.5], [-3.9, 3.9, 18.26], [-1.95, 1.95, 18.26], [-1.95, 1.95, 21.04], [-3.91, 3.88, 21.11], [-0.02, 7.74, 23.78], [-1.94, 1.96, 23.65], [-1.92, 1.97, 50.37], [-0.94, 3.91, 49.33], [0.07, 0.96, 48.04], [-3.92, 2.95, 48.04], [1.0, 7.81, 46.74], [-2.9, 9.76, 46.77], [-5.82, 3.91, 45.4], [-1.93, 1.96, 45.45], [1.0, 2.94, 44.11], [-2.9, 4.88, 44.11], [-1.93, 1.96, 42.8], [-5.83, 3.91, 42.81], [-4.85, 5.86, 41.49], [-0.95, 3.91, 41.48], [0.02, 0.99, 40.17], [-3.88, 2.93, 40.17], [1.0, 7.81, 38.86], [-2.9, 9.76, 38.87], [-5.83, 3.91, 37.55], [-1.93, 1.96, 37.54], [1.0, 2.94, 36.24], [-2.9, 4.88, 36.24], [-1.93, 1.96, 34.92], [-5.83, 3.91, 34.93], [-4.85, 5.86, 33.61], [-0.95, 3.91, 33.6], [0.02, 0.99, 32.3], [-3.88, 2.93, 32.3], [1.03, 7.8, 31.0], [-2.91, 9.76, 30.99], [-5.83, 3.91, 29.7], [-1.93, 1.96, 29.65], [0.97, 2.95, 28.48], [-2.91, 4.91, 28.27], [-5.83, 3.91, 27.14], [-5.26, 5.99, 25.9], [0.03, 5.87, 50.37], [1.01, 7.81, 49.33], [2.02, 4.86, 48.04], [-1.97, 6.85, 48.04], [-0.95, 3.91, 46.74], [-4.85, 5.86, 46.77], [-3.87, 7.81, 45.4], [0.02, 5.86, 45.45], [2.95, 6.84, 44.11], [-0.95, 8.79, 44.11], [0.02, 5.86, 42.8], [-3.88, 7.81, 42.81], [-2.9, 9.76, 41.49], [1.0, 7.81, 41.48], [1.97, 4.89, 40.17], [-1.93, 6.84, 40.17], [-0.95, 3.91, 38.86], [-4.85, 5.86, 38.87], [-3.88, 7.81, 37.55], [0.02, 5.86, 37.54], [2.95, 6.84, 36.24], [-0.95, 8.79, 36.24], [0.02, 5.86, 34.92], [-3.88, 7.81, 34.93], [-2.9, 9.76, 33.61], [1.0, 7.81, 33.6], [1.97, 4.89, 32.3], [-1.93, 6.84, 32.3], [-0.98, 3.92, 31.0], [-4.84, 5.86, 30.99], [-3.88, 7.81, 29.65], [0.02, 5.86, 29.65], [2.96, 6.81, 28.28], [-0.92, 8.78, 28.47], [-3.88, 7.81, 27.06], [-2.51, 9.63, 25.89]], "largest_force_eV_per_A": 0.064}, "run_times": ["structure search with the learned potential PET-MAD and D3 (142 atoms): 138 s on 16 vCPUs (AMD EPYC).", "r²SCAN+rVV10 potentials and edges of a bulk crystal in our DFT code, 2 runs (2 to 6 atoms): 4 to 8 s each on 16 vCPUs (AMD EPYC).", "HSE06 band edges of a bulk crystal in our DFT code, 2 runs (2 to 6 atoms): 5 to 8 s each on 16 vCPUs (AMD EPYC).", "r²SCAN+rVV10 relaxation of a slab in our DFT code, 3 runs (70 to 142 atoms): 39 to 439 s each on 16 vCPUs (AMD EPYC).", "r²SCAN+rVV10 single point of a slab in our DFT code, 3 runs (70 to 142 atoms): 31 to 415 s each on 16 vCPUs (AMD EPYC)."]}